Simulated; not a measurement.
{"formula": "In2SnO5", "space_group": "Cmcm", "property": "dielectric response", "method": {"name": "r²SCAN perturbation theory, at 0 K", "program": "dft", "known_error": "In our tests against measurements, in r²SCAN, electronic permittivities of main-group and closed-shell compounds were typically 4% too high (65 crystals), and static ones under 20 were 4% off (85, mostly measured at room temperature)."}, "notes": ["The indices and the reflectance, at normal incidence, hold well below the gap and above the vibrations, and the polarisability is by Clausius and Mossotti's relation. A single permittivity is a mean over directions, and the single index and the reflectance follow from the mean electronic permittivity. The principal indices are listed lowest first, and the birefringence is their spread.", "Tensors have x along a and y in the plane of a and b, and a Born tensor is that of the atom at its site's listed position, with a row for each direction of the field. An element's sites are numbered in the structure's order.", "The listed frequencies are harmonic, at Γ and transverse, with each degenerate set given once. Stability away from Γ wasn't calculated.", "The values leave out spin–orbit coupling.", "The remaining notes are on the crystal's structure and ground state.", "The gap of an oxide of Zn, Cd, In or tetravalent Sn in r²SCAN is often half the real one."], "structure": {"cell": {"a": 4.019, "b": 10.726, "c": 10.5}, "sites": [["Sn", "4c", 0, 0.182, 0.25], ["In", "8f", 0, 0.1379, 0.5668], ["O", "4c", 0, 0.7451, 0.25], ["O", "8f", 0, 0.0503, 0.1158], ["O", "8f", 0, 0.2995, 0.0866]], "relaxed_in": "r²SCAN", "starting_structure": "a guess, made by putting other elements into a known structure and scaling its cell"}, "values": {"static_permittivity": 10.3, "electronic_permittivity": 3.89, "ionic_permittivity": 6.44, "refractive_index": 1.97, "principal_refractive_indices": [1.945, 1.976, 1.999], "birefringence": 0.054, "reflectance_below_the_gap": 0.107, "electronic_polarisability_Å3_per_formula_unit": 13.3, "static_permittivity_tensor": [[9.77, 0, 0], [0, 8.43, 0], [0, 0, 12.8]], "electronic_permittivity_tensor": [[3.78, 0, 0], [0, 3.9, 0], [0, 0, 4.0]], "born_charges_e": [{"site": "Sn", "mean": 4.05, "tensor": [[3.99, 0, 0], [0, 3.69, 0], [0, 0, 4.47]]}, {"site": "In", "mean": 3.27, "tensor": [[3.15, 0, 0], [0, 3.42, 0.09], [0, 0.13, 3.26]]}, {"site": "O1", "mean": -2.23, "tensor": [[-2.92, 0, 0], [0, -1.58, 0], [0, 0, -2.18]]}, {"site": "O2", "mean": -2.03, "tensor": [[-1.14, 0, 0], [0, -2.6, -0.37], [0, -0.43, -2.34]]}, {"site": "O3", "mean": -2.16, "tensor": [[-2.54, 0, 0], [0, -1.88, 0.18], [0, 0.14, -2.06]]}], "infrared_active_frequencies_cm-1": [97, 148, 165, 194, 199, 216, 256, 266, 363, 371, 445, 473, 473, 483, 558, 630, 659, 712], "permittivity_that_each_adds": [0.06, 0.0, 0.01, 0.99, 1.66, 0.1, 0.03, 0.22, 0.78, 0.74, 0.22, 1.0, 0.09, 0.31, 0.01, 0.0, 0.1, 0.12], "other_optical_frequencies_cm-1": [88, 98, 101, 111, 116, 136, 144, 151, 164, 173, 188, 226, 266, 306, 307, 368, 430, 451, 464, 498, 503, 527, 558, 601, 649, 750, 759], "highest_polar_longitudinal_frequency_cm-1": 762}, "ground_state": {"method": "r²SCAN", "program": "dft", "energy_above_hull_meV_per_atom": 58, "magnetic_order": "none"}, "notes_on_the_results": {"notes": ["Of the 6.44 that the ions add to the mean permittivity, 1.66 comes from the vibration at 199 cm⁻¹ (kinetic energy 67% O and 30% In), 1.00 from that at 473 cm⁻¹ (89% O) and 0.99 from that at 194 cm⁻¹ (91% O). The polar vibrations' mean frequency, weighted by what each adds and taken over inverse squares, is 261 cm⁻¹. That leaves out those under 194 cm⁻¹, which together add only 0.07.", "The lowest optical vibration's kinetic energy is 54% Sn, 34% In and 13% O, and the highest one's 97% O.", "The structure's symmetry forbids piezoelectricity."]}, "run_times": {"this_property": ["r²SCAN DFPT Γ-point phonons, permittivity and Born charges with their ground state (16 atoms, 80 k-points, further k-points of its own for the field's response): 72 s on 16 vCPUs (AMD EPYC)."]}}